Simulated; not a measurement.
{"material": "P4/mbm Hf₃Si₂(110) on Pnma MoO₃(100)", "family": "metals on semiconductors and insulators", "design": {"substrate": "MoO3", "film": "Hf3Si2", "fit": 1}, "method": "One abrupt interface between two stoichiometric slabs in vacuum, at 0 K, with the film strained to the substrate. Each crystal was relaxed beforehand in r²SCAN+rVV10 in VASP. The learned potential PET-MAD ranked its faces and endings, and with D3 chose the arrangement, and but for a ferromagnet set the film's thinning and inner displacements and each slab's far face, which DFT holds as they are. r²SCAN+rVV10 in our DFT code (PAW, 480 eV, dipole correction) relaxed up to 6 Å on each side of the interface, and the same atoms of each slab alone, for up to three pairs of endings. The values are those of the pair with the highest work of separation less what its two cuts cost in the potential. Band edges are those of the unstrained bulk crystals in HSE06, plus any spin–orbit shift from r²SCAN in VASP, lined up by the atoms' potentials in each slab's middle, and followed to the interface along any field there.", "check_against_measurements": {"summary": "The barriers were compared with published measurements on 249 pairs, whatever face was measured and with a pair's two barriers related by its measured gap, and were 0.45 eV off for electrons and 0.53 for holes (root mean square), with the largest misses on wide gaps. Their differences between two substrates under one metal beat predicting none, though for electrons only narrowly without the gaps of over 5 eV, but those between two metals on one substrate didn't: they were 0.44 eV off against 0.38, though 70% of those measured at 0.2 eV or more had the right sign. The works were compared with those of 62 pairs, mostly from liquid drops on ceramics or glass and then raised by 28% (the median by which the solid metals' calculated surface energies exceed their liquids' measured surface tensions), and were 0.76 J/m² too high on average, most of all on nitrides, SiC and diamond, and their differences were worse than predicting none (1.04 against 0.54 J/m²). The dipole is unchecked. Where two metals' barriers were calculated to differ by 0.65 eV or more, the measured difference was typically a third of that, so a ranking of metals is the calculation's, and may not hold in real contacts. The 25 electron barriers that were calculated at 0.6 eV or less, with 1.5 eV or more for holes, were 0.5 eV too low on average. About a fifth of the library was added after this comparison: most of its magnets, ordered alloys and semimetals, every crystal of over 24 atoms, and those with Pr, Nd or a noble gas. Eleven electron barriers with those metals, seven of them Cr's, were then 0.77 eV off, or 0.43 without Cr on BN, which was 2.2 eV too low. Three more were stopped unfinished.", "properties": {"electron barrier": {"bar": "missed, with an error in a change of substrate of 0.63 eV, against a bar of 0.40 and 1.31 for predicting no change", "least_change_taken_as_resolved": "0.65 eV"}, "hole barrier": {"bar": "missed, with an error in a change of substrate of 0.80 eV, against a bar of 0.40 and 1.71 for predicting no change", "least_change_taken_as_resolved": "0.8 eV"}}, "failed": {"a barrier's change between two metals on one substrate": "an error of 0.44 eV, against a bar of 0.40 and 0.38 for predicting no change", "work of separation": "an error in a change of 1.04 J/m², against a bar of 0.45 and 0.54 for predicting no change"}}, "warnings": ["Nothing tests whether the two crystals would react, or whether this interface could be grown. Other faces, endings or oxygen contents can give very different values."], "caution": "Some of these results are doubtful; see the notes after them.", "substrate": {"formula": "MoO3", "space_group": "Pnma", "lattice_lengths_A": [13.616, 3.687, 3.901], "face": "(100)", "cells_in_the_ending": 1, "outer_planes_before_relaxing": "O, MoO at 1.8 Å, O at 2.2 Å", "hse06_gap_eV": 3.2, "spin_orbit_coupling_included": true, "bare_ionisation_energy_eV": 9.56, "bare_electron_affinity_eV": 6.36}, "film": {"formula": "Hf3Si2", "space_group": "P4/mbm", "lattice_lengths_A": [6.986, 6.986, 3.644], "face": "(110)", "cells_in_the_ending": 1, "outer_planes_before_relaxing": "Hf, Hf₂ at 0.8 Å, Hf at 1.5 Å, Si at 2.0 Å", "bare_work_function_eV": 4.16}, "fit": "2 cells of Hf₃Si₂(110) on 5 of MoO₃(100), with [001] along [010], in 71.9 Å² and 180 atoms; the film is strained by +1.2% and −1.3% in the plane and +0.1% along its normal", "values": {"electron_barrier_eV": 0.12, "hole_barrier_eV": 3.08, "work_of_separation_J_per_m2": 4.36, "shortest_distance_across_A": 2.02, "interface_dipole_eV": -2.32}, "standard_errors": {"electron_barrier_eV": 0.2, "hole_barrier_eV": 0.2}, "definitions": {"electron_barrier_eV": "The substrate's conduction edge less the Fermi level.", "hole_barrier_eV": "The Fermi level less the substrate's valence edge.", "work_of_separation_J_per_m2": "The energy to part the interface into two relaxed slabs, with the film still strained.", "shortest_distance_across_A": "The shortest distance between an atom of the substrate and one of the film.", "interface_dipole_eV": "How far joining raises the film's levels against the substrate's, from where a common vacuum level puts them.", "standard_errors": "Rough allowances for tied endings, a field in a slab or charge in r²SCAN's bands. They aren't statistical, and leave out the method's own error."}, "search": ["the learned potential PET-MAD, with D3's dispersion, relaxed 30 placings of 3 pairs of endings, and has a work of separation of 4.48 J/m² for this one", "MoO₃ ends, before relaxing and in one cell of its face, in O, MoO at 1.8 Å, O at 2.2 Å", "Hf₃Si₂ ends, before relaxing and in one cell of its face, in Hf, Hf₂ at 0.8 Å, Hf at 1.5 Å, Si at 2.0 Å"], "other_endings": ["in the same DFT with Hf₃Si₂ ending in Si, Hf at 0.5 Å, Hf₂ at 1.2 Å, Hf at 2.0 Å, which ranks 0.63 J/m² behind: electron barrier 0.18 eV, hole barrier 3.03 eV, dipole −2.09 eV and work of separation 3.77 J/m²"], "bonding": "shortest distance across 2.02 Å (Hf–O, the film's atom first); contacts within 1.17 times their covalent radii and 0.7 Å of both atoms' shortest: Hf–O 30.6 per nm² at 2.02–2.28 Å, Hf–Mo 2.8 per nm² at 2.78 Å", "structure": {"cell_A": [[3.687, 0.0, 0.0], [0.0, 19.507, 0.0], [0.0, 0.0, 48.0]], "symbols": "O Mo O O O O Mo O O Mo O O O O Mo O O Mo O O O O Mo O O Mo O O O O Mo O O Mo O O O O Mo O O Mo O O O O Mo O O Mo O O O O Mo O O Mo O O O O Mo O O Mo O O O O Mo O O Mo O O O O Mo O O Mo O O O O Mo O O Mo O O O O Mo O O Mo O O O O Mo O O Mo O O O O Mo O O Mo O O O O Mo O Si Hf Hf Si Si Si Hf Hf Hf Hf Si Hf Hf Si Si Si Hf Hf Hf Hf Si Hf Hf Si Si Si Hf Hf Hf Hf Si Hf Hf Si Si Si Hf Hf Hf Hf Si Hf Hf Si Si Si Hf Hf Hf Hf Si Hf Hf Si Si Si Hf Hf Hf Hf", "substrate_atoms": 120, "positions_from_the_learned_potential_A": [[0.92, 0.11, 6.58], [0.92, 0.28, 8.24], [0.92, 2.02, 8.45], [2.76, 19.49, 8.78], [0.92, 3.9, 10.62], [2.76, 1.88, 10.91], [2.76, 3.61, 11.14], [2.77, 3.77, 12.81], [0.92, 1.82, 13.4], [0.92, 1.65, 15.07], [0.92, 3.82, 15.29], [2.77, 1.95, 15.6], [0.92, 1.95, 17.42], [2.77, 0.08, 17.73], [2.77, 2.25, 17.95], [2.77, 2.08, 19.62], [0.92, 0.13, 20.21], [0.93, 0.19, 21.84], [0.94, 2.09, 22.1], [2.78, 0.04, 22.52], [0.92, 4.01, 24.49], [2.77, 2.11, 24.21], [2.76, 3.91, 24.55], [2.76, 3.3, 26.57], [0.92, 4.01, 6.58], [0.92, 4.18, 8.24], [0.92, 5.92, 8.45], [2.76, 3.89, 8.78], [0.92, 7.8, 10.62], [2.76, 5.78, 10.91], [2.76, 7.51, 11.14], [2.77, 7.67, 12.81], [0.92, 5.72, 13.4], [0.92, 5.55, 15.07], [0.92, 7.72, 15.29], [2.77, 5.85, 15.6], [0.92, 5.85, 17.42], [2.77, 3.98, 17.73], [2.77, 6.15, 17.95], [2.77, 5.99, 19.62], [0.92, 4.04, 20.21], [0.94, 4.06, 21.85], [0.94, 5.96, 22.1], [2.78, 4.11, 22.51], [0.91, 7.41, 24.67], [2.76, 5.67, 25.63], [2.75, 7.37, 24.71], [2.72, 7.19, 27.68], [0.92, 7.92, 6.58], [0.92, 8.09, 8.24], [0.92, 9.82, 8.45], [2.76, 7.79, 8.78], [0.92, 11.71, 10.62], [2.76, 9.68, 10.91], [2.76, 11.41, 11.14], [2.77, 11.57, 12.81], [0.92, 9.62, 13.4], [0.92, 9.45, 15.07], [0.92, 11.62, 15.29], [2.77, 9.75, 15.6], [0.92, 9.75, 17.42], [2.77, 7.89, 17.73], [2.77, 10.05, 17.95], [2.77, 9.89, 19.62], [0.92, 7.94, 20.21], [0.92, 7.93, 21.88], [0.92, 9.72, 22.24], [2.76, 7.78, 22.74], [0.91, 11.49, 25.13], [2.75, 9.06, 25.64], [2.75, 10.95, 25.4], [2.75, 12.71, 26.51], [0.92, 11.82, 6.58], [0.92, 11.99, 8.24], [0.92, 13.72, 8.45], [2.76, 11.69, 8.78], [0.92, 15.61, 10.62], [2.76, 13.58, 10.91], [2.76, 15.31, 11.14], [2.77, 15.47, 12.81], [0.92, 13.52, 13.4], [0.92, 13.36, 15.07], [0.92, 15.52, 15.29], [2.77, 13.65, 15.6], [0.92, 13.66, 17.42], [2.77, 11.79, 17.73], [2.77, 13.95, 17.95], [2.77, 13.79, 19.62], [0.92, 11.84, 20.21], [0.91, 11.95, 21.88], [0.93, 13.78, 22.14], [2.75, 11.73, 22.49], [0.94, 16.52, 24.5], [2.8, 15.06, 25.8], [2.78, 16.42, 24.68], [2.75, 16.6, 27.86], [0.92, 15.72, 6.58], [0.92, 15.89, 8.24], [0.92, 17.62, 8.45], [2.76, 15.59, 8.78], [0.92, 0.0, 10.62], [2.76, 17.49, 10.91], [2.76, 19.21, 11.14], [2.77, 19.37, 12.81], [0.92, 17.42, 13.4], [0.92, 17.26, 15.07], [0.92, 19.42, 15.29], [2.77, 17.56, 15.6], [0.92, 17.56, 17.42], [2.77, 15.69, 17.73], [2.77, 17.86, 17.95], [2.77, 17.69, 19.62], [0.92, 15.74, 20.21], [0.93, 15.84, 21.85], [0.94, 17.71, 22.04], [2.78, 15.82, 22.72], [0.92, 0.19, 24.53], [2.78, 18.06, 25.68], [2.77, 0.32, 24.57], [2.76, 0.9, 26.56], [2.76, 11.84, 41.42], [0.91, 10.15, 40.32], [0.91, 13.53, 40.32], [2.76, 8.16, 40.27], [2.75, 5.78, 40.27], [2.75, 11.84, 39.06], [0.91, 6.97, 38.62], [2.75, 14.28, 37.83], [2.75, 9.41, 37.83], [0.91, 11.84, 37.09], [2.76, 6.97, 36.59], [0.91, 5.27, 35.38], [0.91, 8.66, 35.38], [2.76, 13.05, 35.38], [2.75, 10.64, 35.38], [2.76, 6.97, 34.16], [0.91, 11.84, 33.66], [2.75, 9.4, 32.91], [2.76, 14.28, 32.91], [0.91, 6.97, 32.2], [2.76, 11.85, 31.65], [0.91, 10.13, 30.36], [0.91, 13.55, 30.32], [2.76, 8.22, 30.57], [2.76, 5.78, 30.49], [2.76, 11.8, 29.27], [0.92, 7.11, 28.91], [2.76, 14.42, 27.76], [2.76, 9.35, 27.77], [0.91, 11.9, 27.26], [2.76, 2.09, 41.42], [0.91, 0.4, 40.32], [0.91, 3.78, 40.32], [2.76, 17.91, 40.27], [2.75, 15.53, 40.27], [2.75, 2.09, 39.06], [0.91, 16.72, 38.62], [2.75, 4.52, 37.83], [2.75, 19.16, 37.83], [0.91, 2.09, 37.09], [2.76, 16.72, 36.59], [0.91, 15.02, 35.38], [0.91, 18.42, 35.38], [2.76, 3.29, 35.38], [2.75, 0.89, 35.38], [2.76, 16.72, 34.16], [0.91, 2.09, 33.66], [2.75, 19.16, 32.91], [2.76, 4.53, 32.91], [0.91, 16.71, 32.23], [2.76, 2.09, 31.62], [0.91, 0.33, 30.29], [0.91, 3.84, 30.26], [2.76, 17.92, 30.57], [2.76, 15.46, 30.6], [2.76, 2.06, 29.25], [0.91, 16.63, 28.99], [2.76, 5.02, 27.64], [2.76, 18.75, 27.74], [0.91, 2.11, 27.24]], "relaxed_positions_A": [[0.92, 0.11, 6.58], [0.92, 0.28, 8.24], [0.92, 2.02, 8.45], [2.76, 19.49, 8.78], [0.92, 3.9, 10.62], [2.76, 1.88, 10.91], [2.76, 3.61, 11.14], [2.77, 3.77, 12.81], [0.92, 1.82, 13.4], [0.92, 1.65, 15.07], [0.92, 3.82, 15.29], [2.77, 1.95, 15.6], [0.92, 1.95, 17.42], [2.77, 0.08, 17.73], [2.77, 2.25, 17.95], [2.77, 2.08, 19.62], [0.92, 0.13, 20.21], [0.92, 0.13, 21.85], [0.92, 2.09, 22.1], [2.77, 0.04, 22.56], [0.92, 4.07, 24.48], [2.77, 2.15, 24.22], [2.76, 3.97, 24.54], [2.75, 3.34, 26.54], [0.92, 4.01, 6.58], [0.92, 4.18, 8.24], [0.92, 5.92, 8.45], [2.76, 3.89, 8.78], [0.92, 7.8, 10.62], [2.76, 5.78, 10.91], [2.76, 7.51, 11.14], [2.77, 7.67, 12.81], [0.92, 5.72, 13.4], [0.92, 5.55, 15.07], [0.92, 7.72, 15.29], [2.77, 5.85, 15.6], [0.92, 5.85, 17.42], [2.77, 3.98, 17.73], [2.77, 6.15, 17.95], [2.77, 5.99, 19.62], [0.92, 4.04, 20.21], [0.92, 4.02, 21.85], [0.92, 6.01, 22.14], [2.77, 4.14, 22.5], [0.92, 7.44, 24.59], [2.76, 5.71, 25.61], [2.76, 7.35, 24.65], [2.75, 7.2, 27.72], [0.92, 7.92, 6.58], [0.92, 8.09, 8.24], [0.92, 9.82, 8.45], [2.76, 7.79, 8.78], [0.92, 11.71, 10.62], [2.76, 9.68, 10.91], [2.76, 11.41, 11.14], [2.77, 11.57, 12.81], [0.92, 9.62, 13.4], [0.92, 9.45, 15.07], [0.92, 11.62, 15.29], [2.77, 9.75, 15.6], [0.92, 9.75, 17.42], [2.77, 7.89, 17.73], [2.77, 10.05, 17.95], [2.77, 9.89, 19.62], [0.92, 7.94, 20.21], [0.92, 7.91, 21.87], [0.92, 9.83, 22.2], [2.76, 7.86, 22.71], [0.91, 11.48, 24.97], [2.76, 9.05, 25.67], [2.75, 10.93, 25.33], [2.75, 12.74, 26.38], [0.92, 11.82, 6.58], [0.92, 11.99, 8.24], [0.92, 13.72, 8.45], [2.76, 11.69, 8.78], [0.92, 15.61, 10.62], [2.76, 13.58, 10.91], [2.76, 15.31, 11.14], [2.77, 15.47, 12.81], [0.92, 13.52, 13.4], [0.92, 13.36, 15.07], [0.92, 15.52, 15.29], [2.77, 13.65, 15.6], [0.92, 13.66, 17.42], [2.77, 11.79, 17.73], [2.77, 13.95, 17.95], [2.77, 13.79, 19.62], [0.92, 11.84, 20.21], [0.92, 11.82, 21.88], [0.92, 13.86, 22.16], [2.76, 11.83, 22.48], [0.93, 16.57, 24.41], [2.78, 15.14, 25.75], [2.77, 16.46, 24.61], [2.75, 16.63, 27.84], [0.92, 15.72, 6.58], [0.92, 15.89, 8.24], [0.92, 17.62, 8.45], [2.76, 15.59, 8.78], [0.92, 0.0, 10.62], [2.76, 17.49, 10.91], [2.76, 19.21, 11.14], [2.77, 19.37, 12.81], [0.92, 17.42, 13.4], [0.92, 17.26, 15.07], [0.92, 19.42, 15.29], [2.77, 17.56, 15.6], [0.92, 17.56, 17.42], [2.77, 15.69, 17.73], [2.77, 17.86, 17.95], [2.77, 17.69, 19.62], [0.92, 15.74, 20.21], [0.92, 15.73, 21.87], [0.92, 17.69, 22.07], [2.77, 15.8, 22.68], [0.92, 0.23, 24.52], [2.77, 18.1, 25.68], [2.76, 0.35, 24.56], [2.75, 0.97, 26.55], [2.75, 11.89, 41.42], [0.91, 10.21, 40.32], [0.9, 13.58, 40.32], [2.75, 8.21, 40.27], [2.75, 5.83, 40.27], [2.75, 11.9, 39.06], [0.91, 7.02, 38.62], [2.75, 14.33, 37.83], [2.75, 9.46, 37.83], [0.91, 11.9, 37.09], [2.75, 7.02, 36.59], [0.91, 5.32, 35.38], [0.91, 8.72, 35.38], [2.75, 13.1, 35.38], [2.75, 10.69, 35.38], [2.75, 7.02, 34.16], [0.91, 11.9, 33.66], [2.75, 9.45, 32.91], [2.75, 14.34, 32.9], [0.91, 7.02, 32.19], [2.75, 11.9, 31.63], [0.91, 10.2, 30.34], [0.91, 13.6, 30.3], [2.75, 8.28, 30.56], [2.75, 5.82, 30.5], [2.75, 11.88, 29.21], [0.91, 7.14, 28.89], [2.75, 14.45, 27.7], [2.75, 9.38, 27.76], [0.91, 11.95, 27.14], [2.75, 2.14, 41.42], [0.91, 0.45, 40.32], [0.9, 3.83, 40.32], [2.75, 17.96, 40.27], [2.75, 15.58, 40.27], [2.75, 2.14, 39.06], [0.91, 16.77, 38.62], [2.75, 4.57, 37.83], [2.75, 19.21, 37.83], [0.91, 2.14, 37.09], [2.75, 16.77, 36.59], [0.91, 15.07, 35.38], [0.91, 18.47, 35.38], [2.75, 3.35, 35.38], [2.75, 0.94, 35.38], [2.75, 16.77, 34.16], [0.91, 2.14, 33.66], [2.75, 19.21, 32.91], [2.75, 4.58, 32.9], [0.91, 16.77, 32.2], [2.75, 2.14, 31.59], [0.91, 0.4, 30.26], [0.91, 3.87, 30.27], [2.75, 17.97, 30.54], [2.75, 15.51, 30.57], [2.75, 2.14, 29.21], [0.91, 16.66, 28.93], [2.75, 5.01, 27.68], [2.75, 18.81, 27.69], [0.91, 2.15, 27.16]], "largest_force_eV_per_A": 0.065}, "notes_on_the_results": {"known_limit": "The crystals have begun to react or mix, which the values include, where atoms have lost at least half of their shortest bonds to their own crystal and are bonded to the other: 2 O of MoO₃ (from Mo to Hf). Against measurements of liquid metals on crystals with a gap, this method's works of separation did worse than predicting no change. They are those of ideal, clean faces, and can be many times the measured ones, above all on diamond, SiC and nitrides. Where a line on other endings gives only their values, their warnings weren't printed. Such an ending may have a field, charge in its bands, next to no gap or rearranged atoms, as about half of those in a test of junctions did.", "warnings": ["The Fermi level has reached r²SCAN's own conduction band, whose carriers hold it back, so the barriers are less sure. The edges are read just behind the relaxed atoms.", "The interface has rearranged, moving an atom of O in MoO₃ by 2.0 Å. The work includes that, and another search could end elsewhere."]}, "run_times": ["structure search with the learned potential PET-MAD and D3 (180 atoms): 769 s on 16 vCPUs (AMD EPYC).", "r²SCAN+rVV10 potentials and edges of a bulk crystal in our DFT code (16 atoms): 6 s on 16 vCPUs (AMD EPYC).", "HSE06 band edges of a bulk crystal in our DFT code (16 atoms): 13 s on 16 vCPUs (Intel Xeon).", "r²SCAN+rVV10 relaxation of a slab in our DFT code, 5 runs (60 to 180 atoms): 116 to 3,717 s each on 16 vCPUs (AMD EPYC).", "r²SCAN+rVV10 single point of a slab in our DFT code, 2 runs (180 atoms): 310 to 423 s each on 60 vCPUs (AMD EPYC).", "r²SCAN+rVV10 single point of a slab in our DFT code, 3 runs (60 to 120 atoms): 122 to 155 s each on 16 vCPUs (AMD EPYC, Intel Xeon)."]}